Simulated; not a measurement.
{"material": "P-6m2 ZrTe(10-10) on F-43m BeS(110)", "family": "metals on semiconductors and insulators", "design": {"substrate": "BeS", "film": "ZrTe", "fit": 1}, "method": "One abrupt interface between two stoichiometric slabs in vacuum, at 0 K, with the film strained to the substrate. Indices are on the axes of each space group's standard setting. Each crystal was relaxed beforehand in r²SCAN+rVV10 in VASP. The learned potential PET-MAD ranked its faces and endings, and with D3 chose the arrangement, and but for magnetic metals and some other magnets set the film's thinning and inner displacements and each slab's far face, which DFT holds as they are. r²SCAN+rVV10 in our DFT code (PAW, 480 eV, dipole correction) relaxed up to 6 Å on each side of the interface, and the same atoms of each slab alone, for up to three pairs of endings. The values are those of the pair with the highest work of separation less the cost of its two cuts, which is the potential's less what the bare slabs gain in DFT. Band edges are those of the unstrained bulk crystals in HSE06, plus any spin–orbit shift from r²SCAN in VASP, lined up by the atoms' potentials in each slab's middle, and followed to the interface along any field there.", "check_against_measurements": {"summary": "The barriers were compared with published measurements on 249 pairs, whatever face was measured and with a pair's two barriers related by its measured gap, and were 0.45 eV off for electrons and 0.53 for holes (root mean square), with the largest misses on wide gaps. Their differences between two substrates under one metal beat predicting none, though for electrons only narrowly without the gaps of over 5 eV, but those between two metals on one substrate didn't: they were 0.44 eV off against 0.38, though 70% of those measured at 0.2 eV or more had the right sign. The works were compared with those of 62 pairs, mostly from liquid drops on ceramics or glass and then raised by 28% (the median by which the solid metals' calculated surface energies exceed their liquids' measured surface tensions), and were 0.76 J/m² too high on average, most of all on nitrides, SiC and diamond, and their differences were worse than predicting none (1.04 against 0.54 J/m²). The dipole is unchecked. Where two metals' barriers were calculated to differ by 0.65 eV or more, the measured difference was typically a third of that, so a ranking of metals is the calculation's, and may not hold in real contacts. The 25 electron barriers that were calculated at 0.6 eV or less, with 1.5 eV or more for holes, were 0.5 eV too low on average. About a fifth of the library was added after this comparison: most of its magnets, ordered alloys and semimetals, every crystal of over 24 atoms, and those with Pr, Nd or a noble gas. Eleven electron barriers with those metals, seven of them Cr's, were then 0.77 eV off, or 0.43 without Cr on BN, which was 2.2 eV too low. Three more were stopped unfinished.", "properties": {"electron barrier": {"bar": "missed, with an error in a change of substrate of 0.63 eV, against a bar of 0.40 and 1.31 for predicting no change", "least_change_taken_as_resolved": "0.65 eV"}, "hole barrier": {"bar": "missed, with an error in a change of substrate of 0.80 eV, against a bar of 0.40 and 1.71 for predicting no change", "least_change_taken_as_resolved": "0.8 eV"}}, "failed": {"a barrier's change between two metals on one substrate": "an error of 0.44 eV, against a bar of 0.40 and 0.38 for predicting no change", "work of separation": "an error in a change of 1.04 J/m², against a bar of 0.45 and 0.54 for predicting no change"}}, "known_limit": "Against measurements of liquid metals on crystals with a gap, this method's works of separation did worse than predicting no change. They are those of ideal, clean faces, and can be many times the measured ones, above all on diamond, SiC and nitrides. Our DFT code often warns that a k-mesh, which is shifted off Γ, lacks the crystal's symmetry. For 107 bulk crystals with that warning, the HSE06 gaps were within 0.1 eV of VASP's. Its effect on the slabs is untested.", "warnings": ["Nothing tests how far the two crystals would react in time, or whether this interface could be grown. Other faces, endings or oxygen contents can give very different values."], "substrate": {"formula": "BeS", "space_group": "F-43m", "lattice_lengths_A": [4.865, 4.865, 4.865], "face": "(110)", "cells_in_the_ending": 1, "outer_planes_before_relaxing": "BeS, BeS at 1.7 Å", "on_the_relaxed_bare_face": "each element's outermost atom lies at a depth of 0.0 Å for S and 0.5 Å for Be", "hse06_gap_eV": 4.08, "r2scan_rvv10_gap_without_spin_orbit_coupling_eV": 3.53, "spin_orbit_coupling_included": false, "bare_ionisation_energy_eV": 7.17, "bare_electron_affinity_eV": 3.1}, "film": {"formula": "ZrTe", "space_group": "P-6m2", "lattice_lengths_A": [3.785, 3.785, 3.873], "face": "(10-10)", "cells_in_the_ending": 1, "outer_planes_before_relaxing": "Te, Zr at 1.1 Å", "on_the_relaxed_bare_face": "each element's outermost atom lies at a depth of 0.0 Å for Te and 1.3 Å for Zr", "note": "The lattice lengths are the unstrained crystal's, and the bare levels the strained film's.", "bare_work_function_eV": 4.53}, "fit": "6 cells of ZrTe(10-10) on 5 of BeS(110), with [2-423] along [1-11], in 83.7 Å² and 158 atoms; the film is strained by −0.1% and −4.8% in the plane and +2.5% along its normal", "values": {"electron_barrier_eV": 1.46, "hole_barrier_eV": 2.62, "work_of_separation_J_per_m2": 0.22, "shortest_distance_across_A": 3.61, "interface_dipole_eV": -0.02}, "standard_errors": {}, "definitions": {"electron_barrier_eV": "The substrate's conduction edge less the Fermi level.", "hole_barrier_eV": "The Fermi level less the substrate's valence edge.", "work_of_separation_J_per_m2": "The energy to part the interface into two relaxed slabs, with the film still strained.", "shortest_distance_across_A": "The shortest distance between an atom of the substrate and one of the film.", "interface_dipole_eV": "How far joining raises the film's levels against the substrate's, from where a common vacuum level puts them."}, "search": ["the learned potential PET-MAD, with D3's dispersion, relaxed 32 placings, and has a work of separation of 0.26 J/m² for this one", "BeS ends, before relaxing and in one cell of its face, in BeS, BeS at 1.7 Å", "ZrTe ends, before relaxing and in one cell of its face, in Te, Zr at 1.1 Å"], "other_endings": [], "bonding": "shortest distance across 3.61 Å (Te–S, the film's atom first); contacts within 1.17 times their covalent radii and 0.7 Å of both atoms' shortest: none", "structure": {"cell_A": [[-6.88, 4.865, 0.0], [-3.44, -9.729, 0.0], [0.0, 0.0, 46.08]], "symbols": "Be S Be S Be S Be S Be S Be S Be S Be S Be S Be S Be S Be S Be S Be S Be S Be S Be S Be S Be S Be S Be S Be S Be S Be S Be S Be S Be S Be S Be S Be S Be S Be S Be S Be S Be S Be S Be S Be S Be S Be S Be S Be S Be S Be S Be S Be S Be S Be S Be S Be S Be S Be S Be S Be S Be S Zr Te Zr Te Zr Te Zr Te Zr Te Zr Te Zr Te Zr Te Zr Te Zr Te Zr Te Zr Te Zr Te Zr Te Zr Te Zr Te Zr Te Zr Te Zr Te Zr Te Zr Te Zr Te Zr Te Zr Te", "substrate_atoms": 110, "positions_from_the_learned_potential_A": [[-6.88, -5.2, 7.55], [-5.16, -1.27, 7.05], [-5.16, -2.43, 8.8], [-6.88, -3.64, 8.86], [-6.88, -4.87, 10.59], [-5.16, -1.22, 10.56], [-5.16, -2.43, 12.28], [-6.88, -3.65, 12.28], [-6.88, -4.86, 14.0], [-5.16, -1.22, 14.0], [-5.16, -2.43, 15.72], [-6.88, -3.65, 15.72], [-6.88, -4.86, 17.44], [-5.16, -1.22, 17.44], [-5.16, -2.43, 19.16], [-6.88, -3.65, 19.16], [-6.88, -4.86, 20.86], [-5.16, -1.22, 20.89], [-5.16, -2.42, 22.65], [-6.88, -3.63, 22.59], [-6.88, -5.19, 23.89], [-5.15, -1.25, 24.41], [-6.88, -0.34, 7.55], [-5.16, 3.59, 7.05], [-5.16, 2.43, 8.8], [-6.88, 1.22, 8.86], [-6.88, -0.0, 10.59], [-5.16, 3.64, 10.56], [-5.16, 2.43, 12.28], [-6.88, 1.22, 12.28], [-6.88, -0.0, 14.0], [-5.16, 3.65, 14.0], [-5.16, 2.43, 15.72], [-6.88, 1.22, 15.72], [-6.88, 0.0, 17.44], [-8.6, -6.08, 17.44], [-5.16, 2.43, 19.16], [-6.88, 1.22, 19.16], [-6.88, -0.0, 20.86], [-5.16, 3.65, 20.89], [-5.16, 2.44, 22.63], [-6.88, 1.22, 22.59], [-6.88, -0.32, 23.92], [-5.16, 3.6, 24.38], [-3.44, -5.2, 7.55], [-1.72, -1.27, 7.05], [-1.72, -2.43, 8.8], [-3.44, -3.64, 8.86], [-3.44, -4.87, 10.59], [-1.72, -1.22, 10.56], [-1.72, -2.43, 12.28], [-3.44, -3.65, 12.28], [-3.44, -4.86, 14.0], [-1.72, -1.22, 14.0], [-1.72, -2.43, 15.72], [-3.44, -3.65, 15.72], [-3.44, -4.86, 17.44], [-1.72, -1.22, 17.44], [-1.72, -2.43, 19.16], [-3.44, -3.65, 19.16], [-3.44, -4.86, 20.86], [-1.72, -1.22, 20.88], [-1.72, -2.43, 22.62], [-3.44, -3.64, 22.6], [-3.44, -5.2, 23.9], [-1.71, -1.26, 24.36], [-3.44, -0.34, 7.55], [-5.16, -6.14, 7.05], [-5.16, -7.3, 8.8], [-3.44, 1.22, 8.86], [-3.44, -0.0, 10.59], [-5.16, -6.09, 10.56], [-5.16, -7.3, 12.28], [-3.44, 1.22, 12.28], [-3.44, -0.0, 14.0], [-5.16, -6.08, 14.0], [-5.16, -7.3, 15.72], [-3.44, 1.22, 15.72], [-3.44, -0.0, 17.44], [-5.16, -6.08, 17.44], [-5.16, -7.3, 19.16], [-3.44, 1.22, 19.16], [-3.44, -0.0, 20.85], [-5.16, -6.08, 20.88], [-5.16, -7.29, 22.62], [-3.44, 1.23, 22.58], [-3.44, -0.32, 23.9], [-5.17, -6.13, 24.37], [-6.88, 4.53, 7.55], [-8.6, -1.27, 7.05], [-8.6, -2.43, 8.8], [-3.44, -8.51, 8.86], [-6.88, 4.86, 10.59], [-8.6, -1.22, 10.56], [-8.6, -2.43, 12.28], [-3.44, -8.51, 12.28], [-10.32, -4.86, 14.0], [-8.6, -1.22, 14.0], [-8.6, -2.43, 15.72], [-3.44, -8.51, 15.72], [0.0, 0.0, 17.44], [-8.6, -1.22, 17.44], [-8.6, -2.43, 19.16], [-3.44, -8.51, 19.16], [-10.32, -4.86, 20.85], [-8.6, -1.22, 20.89], [-8.6, -2.42, 22.64], [-3.44, -8.5, 22.59], [-6.87, 4.54, 23.89], [-8.6, -1.28, 24.4], [-2.48, -5.38, 39.03], [-3.33, -7.82, 38.06], [-3.34, -3.76, 35.85], [-4.2, -6.2, 34.68], [-2.48, -5.38, 32.5], [-3.34, -7.81, 31.31], [-3.34, -3.77, 29.12], [-4.19, -6.2, 27.83], [-4.2, -2.14, 39.03], [-5.05, -4.58, 38.06], [-5.06, -0.52, 35.85], [-5.92, -2.95, 34.68], [-4.2, -2.14, 32.5], [-5.06, -4.57, 31.32], [-5.06, -0.52, 29.12], [-5.92, -2.97, 27.79], [-7.63, -3.76, 39.03], [-5.05, 3.53, 38.06], [-8.5, -2.14, 35.85], [-9.36, -4.58, 34.68], [-7.64, -3.76, 32.5], [-5.06, 3.54, 31.31], [-8.49, -2.14, 29.11], [-9.37, -4.57, 27.8], [-0.76, -0.52, 39.03], [-1.61, -2.95, 38.06], [-1.62, 1.1, 35.85], [-2.48, -1.33, 34.68], [-0.76, -0.52, 32.49], [-1.62, -2.95, 31.32], [-1.62, 1.1, 29.13], [-2.49, -1.33, 27.84], [-5.92, -7.01, 39.03], [-3.33, 0.29, 38.06], [-6.78, -5.39, 35.85], [-4.2, 1.91, 34.68], [-5.92, -7.0, 32.49], [-3.34, 0.29, 31.32], [-6.78, -5.4, 29.12], [-4.19, 1.91, 27.79], [-5.92, 1.1, 39.03], [-6.77, -1.33, 38.06], [-6.78, 2.72, 35.85], [-7.64, 0.29, 34.68], [-5.92, 1.1, 32.5], [-6.78, -1.33, 31.31], [-6.77, 2.72, 29.12], [-7.63, 0.3, 27.79]], "relaxed_positions_A": [[-6.88, -5.2, 7.55], [-5.16, -1.27, 7.05], [-5.16, -2.43, 8.8], [-6.88, -3.64, 8.86], [-6.88, -4.87, 10.59], [-5.16, -1.22, 10.56], [-5.16, -2.43, 12.28], [-6.88, -3.65, 12.28], [-6.88, -4.86, 14.0], [-5.16, -1.22, 14.0], [-5.16, -2.43, 15.72], [-6.88, -3.65, 15.72], [-6.88, -4.86, 17.44], [-5.16, -1.22, 17.44], [-5.16, -2.43, 19.16], [-6.88, -3.65, 19.16], [-6.88, -4.87, 20.87], [-5.16, -1.23, 20.89], [-5.16, -2.42, 22.67], [-6.88, -3.64, 22.6], [-6.89, -5.17, 23.94], [-5.15, -1.25, 24.41], [-6.88, -0.34, 7.55], [-5.16, 3.59, 7.05], [-5.16, 2.43, 8.8], [-6.88, 1.22, 8.86], [-6.88, -0.0, 10.59], [-5.16, 3.64, 10.56], [-5.16, 2.43, 12.28], [-6.88, 1.22, 12.28], [-6.88, 0.0, 14.0], [-5.16, 3.65, 14.0], [-5.16, 2.43, 15.72], [-6.88, 1.22, 15.72], [-6.88, 0.0, 17.44], [-8.6, -6.08, 17.44], [-5.16, 2.43, 19.16], [-6.88, 1.22, 19.16], [-6.88, -0.01, 20.87], [-5.16, 3.64, 20.89], [-5.16, 2.43, 22.65], [-6.88, 1.21, 22.6], [-6.89, -0.3, 23.98], [-5.16, 3.6, 24.38], [-3.44, -5.2, 7.55], [-1.72, -1.27, 7.05], [-1.72, -2.43, 8.8], [-3.44, -3.64, 8.86], [-3.44, -4.87, 10.59], [-1.72, -1.22, 10.56], [-1.72, -2.43, 12.28], [-3.44, -3.65, 12.28], [-3.44, -4.86, 14.0], [-1.72, -1.22, 14.0], [-1.72, -2.43, 15.72], [-3.44, -3.65, 15.72], [-3.44, -4.86, 17.44], [-1.72, -1.22, 17.44], [-1.72, -2.43, 19.16], [-3.44, -3.65, 19.16], [-3.44, -4.87, 20.87], [-1.72, -1.23, 20.88], [-1.72, -2.43, 22.64], [-3.44, -3.64, 22.6], [-3.44, -5.18, 23.95], [-1.71, -1.26, 24.37], [-3.44, -0.34, 7.55], [-5.16, -6.14, 7.05], [-5.16, -7.3, 8.8], [-3.44, 1.22, 8.86], [-3.44, -0.0, 10.59], [-5.16, -6.09, 10.56], [-5.16, -7.3, 12.28], [-3.44, 1.22, 12.28], [-3.44, 0.0, 14.0], [-5.16, -6.08, 14.0], [-5.16, -7.3, 15.72], [-3.44, 1.22, 15.72], [-3.44, 0.0, 17.44], [-5.16, -6.08, 17.44], [-5.16, -7.3, 19.16], [-3.44, 1.22, 19.16], [-3.44, -0.01, 20.86], [-5.16, -6.09, 20.88], [-5.16, -7.29, 22.64], [-3.44, 1.22, 22.59], [-3.43, -0.3, 23.95], [-5.17, -6.13, 24.38], [-6.88, 4.53, 7.55], [-8.6, -1.27, 7.05], [-8.6, -2.43, 8.8], [-3.44, -8.51, 8.86], [-6.88, 4.86, 10.59], [-8.6, -1.22, 10.56], [-8.6, -2.43, 12.28], [-3.44, -8.51, 12.28], [-10.32, -4.86, 14.0], [-8.6, -1.22, 14.0], [-8.6, -2.43, 15.72], [-3.44, -8.51, 15.72], [0.0, 0.0, 17.44], [-8.6, -1.22, 17.44], [-8.6, -2.43, 19.16], [-3.44, -8.51, 19.16], [-10.32, -4.87, 20.86], [-8.6, -1.22, 20.89], [-8.6, -2.42, 22.66], [-3.44, -8.5, 22.59], [-6.87, 4.57, 23.94], [-8.61, -1.28, 24.41], [-2.48, -5.38, 39.03], [-3.33, -7.82, 38.06], [-3.34, -3.76, 35.85], [-4.2, -6.2, 34.68], [-2.48, -5.38, 32.47], [-3.33, -7.82, 31.32], [-3.34, -3.76, 29.16], [-4.18, -6.19, 27.89], [-4.2, -2.14, 39.03], [-5.05, -4.57, 38.06], [-5.06, -0.52, 35.85], [-5.92, -2.95, 34.68], [-4.2, -2.14, 32.47], [-5.06, -4.57, 31.32], [-5.06, -0.52, 29.15], [-5.92, -2.97, 27.84], [-7.63, -3.76, 39.03], [-5.05, 3.53, 38.06], [-8.5, -2.14, 35.85], [-9.36, -4.57, 34.68], [-7.64, -3.76, 32.47], [-5.06, 3.53, 31.32], [-8.49, -2.14, 29.14], [-9.37, -4.57, 27.84], [-0.76, -0.52, 39.03], [-1.61, -2.95, 38.06], [-1.62, 1.1, 35.85], [-2.48, -1.33, 34.68], [-0.76, -0.52, 32.47], [-1.62, -2.95, 31.32], [-1.62, 1.1, 29.16], [-2.49, -1.33, 27.9], [-5.92, -7.0, 39.03], [-3.33, 0.29, 38.06], [-6.78, -5.38, 35.85], [-4.2, 1.91, 34.68], [-5.92, -7.01, 32.47], [-3.34, 0.29, 31.32], [-6.78, -5.39, 29.15], [-4.19, 1.91, 27.83], [-5.92, 1.1, 39.03], [-6.77, -1.33, 38.06], [-6.78, 2.72, 35.85], [-7.64, 0.29, 34.68], [-5.92, 1.1, 32.47], [-6.78, -1.33, 31.32], [-6.77, 2.72, 29.15], [-7.63, 0.3, 27.84]], "largest_force_eV_per_A": 0.011}, "run_times": ["structure search with the learned potential PET-MAD and D3 (158 atoms): 313 s on 16 vCPUs (AMD EPYC).", "r²SCAN+rVV10 potentials and edges of a bulk crystal in our DFT code (2 atoms): 4 s on 16 vCPUs (AMD EPYC).", "HSE06 band edges of a bulk crystal in our DFT code (2 atoms): 6 s on 16 vCPUs (AMD EPYC).", "r²SCAN+rVV10 relaxation of a slab in our DFT code, 3 runs (48 to 158 atoms): 75 to 244 s each on 16 vCPUs (Intel Xeon).", "r²SCAN+rVV10 single point of a slab in our DFT code, 3 runs (48 to 158 atoms): 52 to 432 s each on 16 vCPUs (AMD EPYC, Intel Xeon)."]}